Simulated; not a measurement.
{"formula": "Ca3CuIn3Sn2", "space_group": "P-62m", "property": "plasma frequency and Fermi velocity", "method": {"name": "r²SCAN", "program": "The DFT code and BoltzTraP2 26.3.1", "known_error": "In our tests on 28 metals, its plasma frequencies missed the measured ones by 13% in the median and were mostly too high, most of all in the magnets Fe and FeSn, at 1.7 and 2.6 times the measured."}, "notes": ["BoltzTraP2 interpolated the bands from 209 irreducible k-points. The sums over the Fermi surface are at 300 K, without spin–orbit coupling. The plasma frequency is Drude's, unscreened. All electrons are taken to have one mean free path λ, which isn't calculated. Correlations that make electrons heavier are left out."], "values": {"plasma_frequency_eV": 3.23, "rms_fermi_velocity_1e5_m_per_s": 6.87, "resistivity_times_mean_free_path_1e-16_ohm_m2": 34.1, "lowest_plasma_frequency_eV": 3.06, "highest_plasma_frequency_eV": 3.54, "resistivity_times_mean_free_path_along_best_axis_1e-16_ohm_m2": 26.1, "resistivity_times_mean_free_path_along_worst_axis_1e-16_ohm_m2": 40.3}, "structure": {"cell": {"a": 7.631, "c": 4.521}, "sites": [["Ca", "3f", 0.4046, 0, 0], ["Cu", "1a", 0, 0, 0], ["In", "3g", 0.7667, 0, 0.5], ["Sn", "2d", "1/3", "2/3", 0.5]], "relaxed_in": "r²SCAN", "starting_structure": "a guess, made by putting other elements into a known structure and scaling its cell"}, "ground_state": {"method": "r²SCAN", "program": "dft", "energy_above_hull_meV_per_atom": 24, "magnetic_order": "none"}, "notes_on_the_results": {"notes": ["The plasma frequency is 3.06 eV in the ab plane and 3.54 along c, with a root mean square of 3.23. On their own k-mesh, these sums have 0.21 states per eV and atom at the Fermi level.", "The resistivity times λ is 40.3 × 10⁻¹⁶ Ω m² in the ab plane and 26.1 along c, with a harmonic mean of 34.1."]}, "run_times": {"this_property": ["r²SCAN single point with band energies (9 atoms, 225 k-points, bands at 42 k-points): 23 s on 4 vCPUs (Intel Xeon).", "r²SCAN single point with band energies, 4 runs (9 atoms, 225 k-points): from 13 s (bands at 96 k-points) to 24 s (bands at 320 k-points) on 16 vCPUs (AMD EPYC), summing to 72 s.", "BoltzTraP2, band interpolation and Boltzmann transport, 3 runs (9 atoms, 6 bands): from 7 s (42 irreducible k-points) to 7 s (209 irreducible k-points) on 4 vCPUs, summing to 21 s.", "Together these used 22 vCPU-minutes."]}}